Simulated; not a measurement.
{"material": "P6₃mc CdSe(10-10) on P2/c MgWO₄(11-1)", "family": "junctions of semiconductors and insulators", "design": {"substrate": "MgWO4", "film": "CdSe", "fit": 1}, "method": "One abrupt interface between two stoichiometric slabs in vacuum, at 0 K, with the film strained to the substrate. Indices are on the axes of each space group's standard setting. Each crystal was relaxed beforehand in r²SCAN+rVV10 in VASP. The learned potential PET-MAD ranked its faces and endings, and with D3 chose the arrangement, and but for magnetic metals and some other magnets set the film's thinning and inner displacements and each slab's far face, which DFT holds as they are. r²SCAN+rVV10 in our DFT code (PAW, 480 eV, dipole correction) relaxed up to 6 Å on each side of the interface, and the same atoms of each slab alone, for up to three pairs of endings. The values are those of the pair with the highest work of separation less the cost of its two cuts, which is the potential's less what the bare slabs gain in DFT. Band edges are those of the unstrained bulk crystals in HSE06, plus any spin–orbit shift from r²SCAN in VASP, lined up by the atoms' potentials in each slab's middle, and followed to the interface along any field there.", "check_against_measurements": {"summary": "The valence offsets were compared with published measurements on 103 pairs, whatever face was measured, and the conduction offsets on 40, many of them derived from measured gaps. They were 0.91 and 0.93 eV off (root mean square). Half of the valence offsets were within 0.38 eV, but 19 missed by over 1 eV, and the worst by 3.9 eV. Sorted afterwards, those with a face that is said to be made neutral by a partly filled plane, or with a warning of a field, did no better than predicting no change, and those with a gap of over 6 eV were about 1.2 eV off. The work and the dipole are unchecked. About a fifth of the library was added after this comparison: most of its magnets, ordered alloys and semimetals, every crystal of over 24 atoms, and those with Pr, Nd or a noble gas.", "properties": {"valence offset": {"bar": "missed, with a mean error in a change of 0.92 eV, against a bar of 0.35 and 1.76 for predicting no change", "least_change_taken_as_resolved": "0.95 eV"}, "conduction offset": {"bar": "missed, with a mean error in a change of 0.70 eV, against a bar of 0.35 and 1.42 for predicting no change", "least_change_taken_as_resolved": "0.95 eV"}}}, "warnings": ["Nothing tests how far the two crystals would react in time, or whether this interface could be grown. Other faces, endings or oxygen contents can give very different values."], "caution": "Some of these results are doubtful; see the notes after them.", "substrate": {"formula": "MgWO4", "space_group": "P2/c", "lattice_lengths_A": [4.658, 5.651, 4.908], "face": "(11-1)", "cells_in_the_ending": 1, "outer_planes_before_relaxing": "O₂, O at 0.4 Å, MgWO₂ at 1.0 Å, MgW at 1.3 Å", "on_the_relaxed_bare_face": "each element's outermost atom lies at a depth of 0.0 Å for O, 1.3 Å for Mg and 1.4 Å for W", "hse06_gap_eV": 4.81, "r2scan_rvv10_gap_without_spin_orbit_coupling_eV": 3.78, "spin_orbit_coupling_included": true, "bare_ionisation_energy_eV": 8.9, "bare_electron_affinity_eV": 4.09}, "film": {"formula": "CdSe", "space_group": "P6_3mc", "lattice_lengths_A": [4.328, 4.328, 7.049], "face": "(10-10)", "cells_in_the_ending": 1, "outer_planes_before_relaxing": "CdSe, CdSe at 1.2 Å", "on_the_relaxed_bare_face": "each element's outermost atom lies at a depth of 0.0 Å for Se and 0.9 Å for Cd", "note": "The lattice lengths are the unstrained crystal's, and the bare levels the strained film's.", "hse06_gap_eV": 1.46, "r2scan_rvv10_gap_without_spin_orbit_coupling_eV": 1.08, "spin_orbit_coupling_included": true, "bare_ionisation_energy_eV": 6.21, "bare_electron_affinity_eV": 4.75}, "fit": "3 cells of CdSe(10-10) on 2 of MgWO₄(11-1), with [0001] along [101], in 88.8 Å² and 240 atoms; the film is strained by +1.8% and −4.7% in the plane and +1.4% along its normal", "values": {"valence_offset_eV": 2.75, "conduction_offset_eV": -0.61, "work_of_separation_J_per_m2": 0.41, "shortest_distance_across_A": 2.33, "interface_dipole_eV": 0.05, "alignment": "straddling (type I), with the lower conduction edge in CdSe and the higher valence edge in CdSe"}, "standard_errors": {}, "definitions": {"valence_offset_eV": "The film's valence edge less the substrate's.", "conduction_offset_eV": "The film's conduction edge less the substrate's.", "work_of_separation_J_per_m2": "The energy to part the interface into two relaxed slabs, with the film still strained.", "shortest_distance_across_A": "The shortest distance between an atom of the substrate and one of the film.", "interface_dipole_eV": "How far joining raises the film's levels against the substrate's, from where a common vacuum level puts them."}, "search": ["the learned potential PET-MAD, with D3's dispersion, relaxed 32 placings, and has a work of separation of 0.39 J/m² for this one", "MgWO₄ ends, before relaxing and in one cell of its face, in O₂, O at 0.4 Å, MgWO₂ at 1.0 Å, MgW at 1.3 Å", "CdSe ends, before relaxing and in one cell of its face, in CdSe, CdSe at 1.2 Å"], "other_endings": [], "bonding": "shortest distance across 2.33 Å (Cd–O, the film's atom first); contacts within 1.17 times their covalent radii and 0.7 Å of both atoms' shortest: Cd–O 1.1 per nm² at 2.33 Å, Se–W 1.1 per nm² at 2.94 Å, Se–Mg 1.1 per nm² at 3.02 Å", "structure": {"cell_A": [[6.74, 0.0, 0.0], [-0.354, 13.181, 0.0], [0.0, 0.0, 56.0]], "symbols": "O O O Mg W O O W Mg O O O O O O Mg W O O W Mg O O O O O O Mg W O O W Mg O O O O O O Mg W O O W Mg O O O O O O Mg W O O W Mg O O O O O O Mg W O O W Mg O O O O O O Mg W O O W Mg O O O O O O Mg W O O W Mg O O O O O O Mg W O O W Mg O O O O O O Mg W O O W Mg O O O O O O Mg W O O W Mg O O O O O O Mg W O O W Mg O O O O O O Mg W O O W Mg O O O O O O Mg W O O W Mg O O O Cd Se Cd Se Cd Se Cd Se Cd Se Cd Se Cd Se Cd Se Cd Se Cd Se Cd Se Cd Se Cd Se Cd Se Cd Se Cd Se Cd Se Cd Se Cd Se Cd Se Cd Se Cd Se Cd Se Cd Se Cd Se Cd Se Cd Se Cd Se Cd Se Cd Se Cd Se Cd Se Cd Se Cd Se Cd Se Cd Se", "substrate_atoms": 168, "positions_from_the_learned_potential_A": [[3.49, 5.18, 6.93], [6.05, 5.07, 6.91], [5.25, 0.62, 7.16], [3.32, 0.49, 7.69], [5.01, 4.01, 7.92], [1.34, 1.03, 7.72], [3.66, 2.73, 7.69], [3.06, 6.54, 8.01], [1.69, 3.04, 8.27], [6.36, 3.01, 8.6], [1.8, 5.0, 8.88], [4.56, 5.11, 9.25], [3.58, 0.33, 9.72], [6.27, 0.43, 9.87], [1.85, 2.36, 10.18], [6.57, 2.3, 10.61], [1.45, 5.57, 10.66], [4.55, 2.74, 10.8], [0.09, 4.42, 10.93], [3.21, 1.6, 11.08], [4.82, 4.83, 11.2], [2.78, 4.8, 11.56], [1.84, 0.16, 11.84], [4.55, 0.26, 11.99], [0.07, 2.06, 12.66], [2.77, 2.17, 12.85], [5.02, 4.12, 13.11], [3.01, 4.07, 13.56], [1.42, 0.71, 13.6], [1.01, 4.49, 13.73], [3.25, 6.17, 13.86], [6.38, 3.35, 13.99], [1.24, 6.59, 14.03], [5.97, 6.54, 14.48], [5.03, 1.89, 14.74], [1.0, 2.01, 14.93], [3.26, 3.8, 15.57], [5.96, 3.92, 15.76], [1.47, 5.87, 16.02], [6.21, 5.81, 16.47], [4.61, 2.46, 16.51], [4.2, 6.24, 16.64], [3.25, 1.32, 16.77], [2.84, 5.1, 16.9], [1.24, 1.74, 16.93], [5.97, 1.69, 17.39], [1.49, 3.64, 17.65], [4.19, 3.75, 17.83], [6.45, 5.55, 18.48], [2.42, 5.66, 18.66], [1.47, 1.02, 18.93], [6.21, 0.97, 19.38], [1.06, 4.2, 19.41], [4.2, 1.39, 19.54], [6.44, 3.06, 19.68], [2.84, 0.25, 19.8], [4.43, 3.49, 19.84], [2.43, 3.44, 20.29], [4.68, 5.38, 20.55], [0.64, 5.5, 20.74], [6.44, 0.7, 21.41], [2.4, 0.81, 21.57], [4.67, 2.75, 21.85], [2.65, 2.7, 22.27], [4.3, 5.96, 22.34], [0.63, 3.13, 22.45], [2.95, 4.8, 22.6], [6.01, 2.02, 22.77], [0.95, 5.27, 22.73], [5.67, 5.19, 23.18], [4.61, 0.56, 23.52], [0.59, 0.63, 23.67], [2.8, 2.42, 24.28], [5.63, 2.6, 24.52], [1.2, 4.56, 24.67], [5.94, 4.54, 25.08], [4.14, 1.04, 25.31], [3.99, 4.96, 25.61], [6.22, 6.54, 25.53], [2.59, 3.8, 25.56], [0.68, 0.08, 25.55], [5.57, 0.39, 26.12], [1.67, 3.64, 27.04], [3.78, 2.39, 26.47], [-0.05, 11.77, 6.93], [2.5, 11.66, 6.91], [1.7, 7.21, 7.16], [6.51, 7.08, 7.69], [1.47, 10.6, 7.92], [4.53, 7.62, 7.72], [0.11, 9.32, 7.69], [6.26, 13.13, 8.01], [4.88, 9.63, 8.27], [2.81, 9.6, 8.6], [4.99, 11.59, 8.88], [1.01, 11.7, 9.25], [0.04, 6.92, 9.72], [2.72, 7.02, 9.87], [5.04, 8.95, 10.18], [3.02, 8.89, 10.61], [4.64, 12.16, 10.66], [1.01, 9.34, 10.8], [3.28, 11.02, 10.93], [6.4, 8.19, 11.08], [1.27, 11.42, 11.2], [5.98, 11.39, 11.56], [5.03, 6.75, 11.84], [1.0, 6.86, 11.99], [3.26, 8.65, 12.66], [5.96, 8.76, 12.85], [1.47, 10.71, 13.11], [6.21, 10.66, 13.56], [4.61, 7.3, 13.6], [4.2, 11.08, 13.73], [-0.3, 12.76, 13.86], [2.84, 9.95, 13.99], [4.43, 13.18, 14.03], [2.43, 13.13, 14.48], [1.49, 8.48, 14.74], [4.19, 8.6, 14.93], [6.45, 10.4, 15.57], [2.42, 10.51, 15.76], [4.67, 12.46, 16.02], [2.66, 12.4, 16.47], [1.06, 9.05, 16.51], [0.65, 12.83, 16.64], [6.44, 7.91, 16.77], [6.03, 11.69, 16.9], [4.43, 8.33, 16.93], [2.43, 8.28, 17.39], [4.68, 10.23, 17.65], [0.64, 10.34, 17.83], [2.9, 12.14, 18.48], [5.61, 12.25, 18.66], [4.67, 7.61, 18.93], [2.66, 7.56, 19.38], [4.26, 10.79, 19.41], [0.65, 7.98, 19.54], [2.89, 9.66, 19.68], [6.03, 6.84, 19.8], [0.89, 10.08, 19.84], [5.62, 10.03, 20.29], [1.13, 11.97, 20.55], [3.84, 12.09, 20.74], [2.91, 7.3, 21.41], [5.61, 7.41, 21.57], [1.12, 9.36, 21.86], [5.82, 9.32, 22.24], [0.65, 12.55, 22.28], [3.81, 9.73, 22.51], [6.05, 11.4, 22.6], [2.46, 8.56, 22.73], [4.04, 11.85, 22.77], [2.02, 11.81, 23.22], [1.22, 7.13, 23.53], [3.89, 7.22, 23.69], [6.08, 9.08, 24.23], [2.1, 9.13, 24.55], [4.26, 11.13, 24.88], [2.21, 11.06, 25.09], [0.9, 7.66, 25.39], [0.28, 11.32, 25.66], [2.39, 13.11, 25.69], [5.55, 10.1, 25.61], [4.21, 7.02, 25.8], [2.18, 6.89, 26.34], [4.48, 8.91, 26.42], [0.38, 8.92, 26.56], [4.57, 2.34, 48.23], [2.21, 2.34, 49.09], [1.77, 0.13, 47.72], [5.83, 0.17, 47.55], [4.95, 4.54, 45.01], [2.32, 4.57, 45.12], [1.7, 2.35, 43.82], [5.81, 2.37, 43.81], [5.07, 2.35, 41.28], [2.44, 2.37, 41.28], [1.76, 0.16, 40.02], [5.87, 0.17, 40.01], [5.01, 4.54, 37.48], [2.38, 4.57, 37.48], [1.7, 2.35, 36.22], [5.81, 2.37, 36.21], [5.07, 2.35, 33.68], [2.44, 2.37, 33.68], [1.75, 0.16, 32.4], [5.85, 0.15, 32.39], [5.1, 4.46, 29.94], [2.46, 4.75, 30.04], [1.53, 2.53, 29.09], [5.79, 2.37, 28.61], [4.45, 6.73, 48.23], [2.09, 6.74, 49.09], [1.65, 4.52, 47.72], [5.71, 4.57, 47.55], [4.83, 8.93, 45.01], [2.21, 8.96, 45.12], [1.58, 6.75, 43.82], [5.69, 6.76, 43.81], [4.95, 6.74, 41.28], [2.32, 6.76, 41.28], [1.64, 4.55, 40.02], [5.75, 4.56, 40.01], [4.89, 8.94, 37.48], [2.26, 8.96, 37.48], [1.58, 6.75, 36.22], [5.69, 6.76, 36.21], [4.95, 6.74, 33.68], [2.32, 6.76, 33.68], [1.61, 4.55, 32.48], [5.75, 4.56, 32.49], [4.89, 8.88, 29.76], [2.22, 8.93, 29.88], [1.28, 6.73, 28.77], [5.46, 6.65, 28.55], [4.33, 11.12, 48.23], [1.97, 11.13, 49.09], [1.53, 8.92, 47.72], [5.59, 8.96, 47.55], [5.07, 0.15, 45.01], [2.44, 0.17, 45.12], [1.46, 11.14, 43.82], [5.57, 11.15, 43.81], [4.83, 11.14, 41.28], [2.2, 11.16, 41.28], [1.52, 8.94, 40.02], [5.63, 8.96, 40.01], [5.13, 0.15, 37.48], [2.5, 0.17, 37.48], [1.46, 11.14, 36.22], [5.57, 11.15, 36.21], [4.83, 11.14, 33.68], [2.2, 11.16, 33.68], [1.48, 8.93, 32.43], [5.59, 8.96, 32.36], [5.16, 0.19, 29.8], [2.5, 0.19, 29.85], [1.04, 11.11, 29.17], [5.33, 11.12, 28.43]], "relaxed_positions_A": [[3.49, 5.18, 6.93], [6.05, 5.07, 6.91], [5.25, 0.62, 7.16], [3.32, 0.49, 7.69], [5.01, 4.01, 7.92], [1.34, 1.03, 7.72], [3.66, 2.73, 7.69], [3.06, 6.54, 8.01], [1.69, 3.04, 8.27], [6.36, 3.01, 8.6], [1.8, 5.0, 8.88], [4.56, 5.11, 9.25], [3.58, 0.33, 9.72], [6.27, 0.43, 9.87], [1.85, 2.36, 10.18], [6.57, 2.3, 10.61], [1.45, 5.57, 10.66], [4.55, 2.74, 10.8], [0.09, 4.42, 10.93], [3.21, 1.6, 11.08], [4.82, 4.83, 11.2], [2.78, 4.8, 11.56], [1.84, 0.16, 11.84], [4.55, 0.26, 11.99], [0.07, 2.06, 12.66], [2.77, 2.17, 12.85], [5.02, 4.12, 13.11], [3.01, 4.07, 13.56], [1.42, 0.71, 13.6], [1.01, 4.49, 13.73], [3.25, 6.17, 13.86], [6.38, 3.35, 13.99], [1.24, 6.59, 14.03], [5.97, 6.54, 14.48], [5.03, 1.89, 14.74], [1.0, 2.01, 14.93], [3.26, 3.8, 15.57], [5.96, 3.92, 15.76], [1.47, 5.87, 16.02], [6.21, 5.81, 16.47], [4.61, 2.46, 16.51], [4.2, 6.24, 16.64], [3.25, 1.32, 16.77], [2.84, 5.1, 16.9], [1.24, 1.74, 16.93], [5.97, 1.69, 17.39], [1.49, 3.64, 17.65], [4.19, 3.75, 17.83], [6.45, 5.55, 18.48], [2.42, 5.66, 18.66], [1.47, 1.02, 18.93], [6.21, 0.97, 19.38], [1.06, 4.2, 19.41], [4.2, 1.39, 19.54], [6.44, 3.06, 19.68], [2.84, 0.25, 19.8], [4.43, 3.49, 19.84], [2.43, 3.44, 20.29], [4.68, 5.38, 20.55], [0.64, 5.5, 20.74], [6.44, 0.69, 21.4], [2.41, 0.81, 21.56], [4.66, 2.76, 21.84], [2.65, 2.7, 22.28], [4.29, 5.96, 22.34], [0.63, 3.11, 22.45], [2.94, 4.8, 22.61], [6.0, 2.0, 22.76], [0.94, 5.26, 22.75], [5.66, 5.18, 23.18], [4.63, 0.55, 23.5], [0.61, 0.63, 23.67], [2.81, 2.42, 24.27], [5.62, 2.59, 24.5], [1.19, 4.55, 24.67], [5.93, 4.53, 25.1], [4.18, 1.05, 25.31], [3.97, 4.95, 25.61], [6.2, 6.55, 25.51], [2.58, 3.78, 25.56], [0.73, 0.09, 25.57], [5.6, 0.39, 26.11], [1.66, 3.56, 27.03], [3.81, 2.4, 26.47], [-0.05, 11.77, 6.93], [2.5, 11.66, 6.91], [1.7, 7.21, 7.16], [6.51, 7.08, 7.69], [1.47, 10.6, 7.92], [4.53, 7.62, 7.72], [0.11, 9.32, 7.69], [6.26, 13.13, 8.01], [4.88, 9.63, 8.27], [2.81, 9.6, 8.6], [4.99, 11.59, 8.88], [1.01, 11.7, 9.25], [0.04, 6.92, 9.72], [2.72, 7.02, 9.87], [5.04, 8.95, 10.18], [3.02, 8.89, 10.61], [4.64, 12.16, 10.66], [1.01, 9.34, 10.8], [3.28, 11.02, 10.93], [6.4, 8.19, 11.08], [1.27, 11.42, 11.2], [5.98, 11.39, 11.56], [5.03, 6.75, 11.84], [1.0, 6.86, 11.99], [3.26, 8.65, 12.66], [5.96, 8.76, 12.85], [1.47, 10.71, 13.11], [6.21, 10.66, 13.56], [4.61, 7.3, 13.6], [4.2, 11.08, 13.73], [-0.3, 12.76, 13.86], [2.84, 9.95, 13.99], [4.43, 13.18, 14.03], [2.43, 13.13, 14.48], [1.49, 8.48, 14.74], [4.19, 8.6, 14.93], [6.45, 10.4, 15.57], [2.42, 10.51, 15.76], [4.67, 12.46, 16.02], [2.66, 12.4, 16.47], [1.06, 9.05, 16.51], [0.65, 12.83, 16.64], [6.44, 7.91, 16.77], [6.03, 11.69, 16.9], [4.43, 8.33, 16.93], [2.43, 8.28, 17.39], [4.68, 10.23, 17.65], [0.64, 10.34, 17.83], [2.9, 12.14, 18.48], [5.61, 12.25, 18.66], [4.67, 7.61, 18.93], [2.66, 7.56, 19.38], [4.26, 10.79, 19.41], [0.65, 7.98, 19.54], [2.89, 9.66, 19.68], [6.03, 6.84, 19.8], [0.89, 10.08, 19.84], [5.62, 10.03, 20.29], [1.13, 11.97, 20.55], [3.84, 12.09, 20.74], [2.92, 7.3, 21.4], [5.62, 7.41, 21.57], [1.13, 9.36, 21.86], [5.83, 9.31, 22.27], [0.67, 12.54, 22.3], [3.83, 9.72, 22.51], [6.07, 11.4, 22.6], [2.46, 8.56, 22.73], [4.06, 11.84, 22.78], [2.04, 11.8, 23.22], [1.22, 7.13, 23.51], [3.9, 7.22, 23.68], [6.12, 9.09, 24.25], [2.11, 9.13, 24.54], [4.29, 11.13, 24.87], [2.24, 11.06, 25.11], [0.87, 7.68, 25.37], [0.31, 11.33, 25.67], [2.43, 13.11, 25.69], [5.57, 10.11, 25.64], [4.19, 7.01, 25.82], [2.16, 6.9, 26.32], [4.47, 8.91, 26.39], [0.38, 8.93, 26.57], [4.57, 2.32, 48.22], [2.2, 2.33, 49.08], [1.77, 0.11, 47.71], [5.82, 0.16, 47.53], [4.95, 4.52, 45.0], [2.32, 4.55, 45.11], [1.7, 2.34, 43.81], [5.8, 2.35, 43.8], [5.07, 2.33, 41.27], [2.43, 2.35, 41.27], [1.76, 0.14, 40.0], [5.86, 0.15, 40.0], [5.01, 4.53, 37.47], [2.37, 4.55, 37.47], [1.7, 2.34, 36.2], [5.8, 2.35, 36.2], [5.07, 2.33, 33.67], [2.43, 2.35, 33.67], [1.75, 0.14, 32.4], [5.85, 0.14, 32.37], [5.1, 4.46, 29.95], [2.46, 4.73, 30.03], [1.55, 2.5, 29.1], [5.79, 2.36, 28.62], [4.45, 6.71, 48.22], [2.08, 6.72, 49.08], [1.65, 4.51, 47.71], [5.71, 4.55, 47.53], [4.83, 8.92, 45.0], [2.2, 8.94, 45.11], [1.58, 6.73, 43.81], [5.69, 6.74, 43.8], [4.95, 6.72, 41.27], [2.32, 6.75, 41.27], [1.64, 4.53, 40.0], [5.74, 4.55, 40.0], [4.89, 8.92, 37.47], [2.26, 8.94, 37.47], [1.58, 6.73, 36.2], [5.69, 6.74, 36.2], [4.95, 6.72, 33.67], [2.32, 6.75, 33.67], [1.62, 4.54, 32.49], [5.75, 4.55, 32.49], [4.89, 8.85, 29.75], [2.22, 8.92, 29.85], [1.29, 6.7, 28.75], [5.46, 6.62, 28.53], [4.33, 11.11, 48.22], [1.97, 11.11, 49.08], [1.53, 8.9, 47.71], [5.59, 8.94, 47.53], [5.07, 0.13, 45.0], [2.44, 0.16, 45.11], [1.46, 11.12, 43.81], [5.57, 11.14, 43.8], [4.83, 11.12, 41.27], [2.2, 11.14, 41.27], [1.52, 8.93, 40.0], [5.63, 8.94, 40.0], [5.13, 0.13, 37.47], [2.49, 0.16, 37.47], [1.46, 11.12, 36.2], [5.57, 11.14, 36.2], [4.83, 11.12, 33.67], [2.2, 11.14, 33.67], [1.48, 8.91, 32.42], [5.58, 8.95, 32.34], [5.16, 0.17, 29.8], [2.49, 0.14, 29.82], [1.04, 11.08, 29.09], [5.32, 11.1, 28.4]], "largest_force_eV_per_A": 0.066}, "notes_on_the_results": {"warnings": ["The joined cell has rearranged, moving an atom of O in MgWO₄ by 1.5 Å, and another search could end elsewhere.", "Alone, the slab of MgWO₄ has rearranged, moving an atom of O by 1.5 Å, much as in the joined cell. Its bare levels are that slab's, and the work is measured against it."]}, "run_times": ["structure search with the learned potential PET-MAD and D3 (240 atoms): 589 s on 16 vCPUs (AMD EPYC).", "r²SCAN+rVV10 potentials and edges of a bulk crystal in our DFT code, 2 runs (4 to 12 atoms): 5 to 6 s each on 16 vCPUs (AMD EPYC).", "HSE06 band edges of a bulk crystal in our DFT code, 2 runs (4 to 12 atoms): 13 to 26 s each on 16 vCPUs (AMD EPYC, Intel Xeon).", "r²SCAN+rVV10 relaxation of a slab in our DFT code, 3 runs (72 to 240 atoms): 92 to 1,846 s each on 16 vCPUs (Intel Xeon).", "r²SCAN+rVV10 single point of a slab in our DFT code, 3 runs (72 to 240 atoms): 169 to 674 s each on 16 vCPUs (Intel Xeon)."]}